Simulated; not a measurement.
{"property": "how strain changes a point defect's energies", "host": "wurtzite GaN", "formula": "GaN", "defect": "Ca on a site of Ga paired with an interstitial Ga", "symbol": "Ca_Ga–Ga_i", "method": "Plane-wave PAW DFT, in a supercell of 156 sites with one k-point away from Γ, Gaussian smearing of 0.01 eV and no symmetry, at 0 K and without vibrations, dispersion or spin–orbit coupling. Each charge starts from its own lowest site, structure and spin, which a search of many sites, rebonded shapes and random moves had found in r²SCAN and HSE06, without strain and with an older build. HSE06 relaxed the atoms to 0.005 eV/Å without strain, and to 0.01 at each strain of the series. DD-r²SCAN and r²SCAN each moved the atoms again, without strain. Each method has its own lattice and elastic constants, and its cutoff's middle is 510 eV in HSE06, 570 eV in DD-r²SCAN and 570 eV in r²SCAN. DD-r²SCAN is a dielectric-dependent global hybrid on r²SCAN, whose 18.4% of exact exchange is the inverse of r²SCAN's optical permittivity. G₀W₀ gives only the slope of the host's gap, on r²SCAN's orbitals and lattice and among 6×6×2 k-points, and warned that its gap or screening isn't converged. Each relaxed cell was searched for lower electronic states. A strained one starts from the unstrained structure and magnetic order, so another form may come lower under strain. Dipoles come from the stress less the perfect supercell's, averaged over the defect's own symmetry. Charged formation energies have Kumagai and Oba's correction, with r²SCAN's static permittivity and its slope in the strain. Their dipoles take the band edge's own slope, in place of the program's estimated offset.", "known_error": "Against measurements, and as a share of their mean size, HSE06 missed the volumes of 12 dopants in Si, Ge, GaAs and diamond by 20% on average, the pressure shifts of 16 levels in Si, Ge, GaAs and InP by 19%, and the traceless dipoles of 6 defects in Si and diamond by 26%, with every clear sign right. Most of those levels' shifts are largely the band's own. No other host was checked, and so no oxide or nitride.", "definitions": "Strain and stress are positive in tension. The conventional cell's a lies along x and its b in the plane of x and y, and tensors are listed as xx, yy, zz, yz, xz and xy. The elastic dipole is minus the formation energy's slope in the strain, with the atoms' chemical potentials fixed. The relaxation volume is that energy's slope in the pressure, where 1 Å³ is 6.24 meV/GPa. It's the crystal's change of volume at a fixed number of sites. An atom's listed neighbours are only its nearest, and may leave out bonds that are over about a tenth longer. A charged defect's values depend on where its electrons go, and have the Fermi level tied to the valence band's top unless they name the conduction band. Where a strain splits either edge, dipoles and slopes take its mean, while the series takes the highest valence state and the lowest conduction one. Under biaxial strain the crystal is a film on the named plane with a free face, and under uniaxial stress a bar along the named direction with free sides, both by linear elasticity. Slopes are for the printed orientation under each equivalent plane or direction. The series takes at each sign the one that lowers the energy most, as if the defect could turn. Each charge is oriented and turned by itself, so the difference of two charges' printed slopes needn't be a level's. The values hold only for the printed form and its copies under the host's symmetry. Any form on an unlike site or along an unlike bond (basal instead of along c, or the reverse) wasn't strained, though it can lie close in energy and have slopes of the other sign.", "notes": [], "host_crystal": {"space_group": "P6_3mc", "a_b_c_Å": {"HSE06": [3.185, 3.185, 5.178], "DD-r²SCAN": [3.171, 3.171, 5.157], "r²SCAN": [3.184, 3.184, 5.184]}, "volume_per_atom_Å3": {"HSE06": 11.37, "DD-r²SCAN": 11.23, "r²SCAN": 11.38}, "bulk_modulus_GPa": {"HSE06": 199, "DD-r²SCAN": 209, "r²SCAN": 196}, "elastic_constants_in_HSE06_GPa": {"C11": 368, "C12": 134, "C13": 96, "C33": 402, "C44": 101, "C66": 117}, "band_gap_eV": {"HSE06": 3.22, "DD-r²SCAN": 3.81, "r²SCAN": 2.37}, "gap_under_pressure_meV_per_GPa": {"HSE06": 38.6, "DD-r²SCAN": 37.6, "r²SCAN": 35.7, "G₀W₀": 46.2}, "dipole_to_add_per_unit_charge_for_the_conduction_band_in_HSE06_eV": [5.9, 5.9, 11.2, 0.0, 0.0, 0.0]}, "states": [{"charge": 2, "net_spin_μB": 0, "structure_in_HSE06": {"point_group_within_0.1_Å": "m", "in_words": "One Ca lies between the sites, with 1 N at 2.08 Å, 4 N at 2.27 to 2.35 Å, 5 Ga at 2.48 to 2.62 Å, 1 N at 2.64 Å and 1 Ga at 2.82 Å. One Ga lies between the sites, with 4 N at 1.84 to 2.10 Å, 1 Ca at 2.52 Å and 3 Ga at 2.57 to 2.67 Å. A site of Ga, which in the perfect crystal has 4 neighbours at a mean 1.95 Å, is empty, with 3 N at 2.00 to 2.12 Å and 1 N at 2.32 Å from its middle. The host's other largest moves are N by 0.37 Å.", "nearest_atoms_Å": ["Ga -0.52 0.30 -0.97", "Ca 0.91 -0.52 0.93", "N -2.10 1.21 -0.73", "N 1.24 1.13 -0.69", "N -0.36 -1.65 -0.69", "N -0.41 0.24 2.36", "N -0.41 0.24 -3.06", "N 2.78 0.25 1.96", "N 1.17 -2.53 1.96", "Ga 3.01 0.29 -0.09", "Ga 1.24 -2.76 -0.09", "Ga -2.16 1.24 -2.71", "Ga 1.18 1.26 2.83", "Ga -0.51 -1.66 2.82", "N 2.77 -1.61 -0.59", "Ga 1.32 1.21 -2.67", "Ga -0.39 -1.75 -2.68", "Ga 2.83 -1.64 2.67"]}, "Bader_charges_and_volumes_in_HSE06": "Ca +1.32 e and 9.4 Å³; Ga +1.61 e and 9.2 Å³; the perfect host's Ga +1.69 e and 9.1 Å³; the perfect host's N -1.69 e and 13.7 Å³", "elastic_dipole_eV": {"HSE06": [26.7, 26.4, 25.5, 0.9, -1.6, -0.2], "DD-r²SCAN": [27.7, 27.5, 26.5, 0.9, -1.6, -0.2], "r²SCAN": [27.5, 27.2, 25.8, 0.9, -1.6, -0.3]}, "relaxation_volume_Å3": {"HSE06": 21.1, "DD-r²SCAN": 20.9, "r²SCAN": 21.9}, "relaxation_volume_with_the_Fermi_level_at_the_conduction_band_Å3": {"HSE06": 33.5, "DD-r²SCAN": 33.0, "r²SCAN": 33.3}, "slopes_of_the_formation_energy": {"meV_per_%_of_biaxial_strain": {"(0 0 1)": {"HSE06": -409, "DD-r²SCAN": -424, "r²SCAN": -426}}, "meV_per_%_of_strain_under_uniaxial_stress": {"[1 0 0], [0 1 0]": {"HSE06": -141, "DD-r²SCAN": -144, "r²SCAN": -146}, "[1 1 0]": {"HSE06": -135, "DD-r²SCAN": -140, "r²SCAN": -140}}}}, {"charge": 0, "net_spin_μB": 0, "structure_in_HSE06": {"point_group_within_0.1_Å": "1", "in_words": "One Ca has 4 N at 2.21 to 2.26 Å and 5 Ga at 3.16 to 3.20 Å, and lies on a site of Ga, which in the perfect crystal has 4 neighbours at a mean 1.95 Å. One N has 4 Ga at 1.90 to 2.00 Å, and lies 0.84 Å from a site of N, which in the perfect crystal has 4 neighbours at a mean 1.95 Å. One Ga lies between the sites, with 2 N at 1.90 to 1.93 Å, 1 N at 2.16 Å, 1 Ga at 2.22 Å, 2 Ga at 2.41 to 2.44 Å and 2 Ga at 2.63 to 2.68 Å. The host's other largest moves are Ga by 0.51 Å, Ga by 0.42 Å, N by 0.39 Å and Ga by 0.37 Å.", "nearest_atoms_Å": ["N -1.93 -0.09 0.57", "Ga -0.88 -0.74 -0.87", "Ca 2.81 0.83 0.29", "Ga -3.57 0.87 0.48", "N 0.89 -0.17 -0.35", "Ga -0.32 1.07 0.68", "Ga -2.12 -2.08 0.69", "N -0.44 -2.77 -0.27", "N 2.84 2.95 -0.33", "N 4.67 -0.19 -0.34", "Ga -1.93 -0.12 -2.73", "N 2.86 0.85 2.53", "Ga -0.39 -2.85 -2.35", "Ga 1.24 -0.03 -2.35", "Ga 1.24 -1.95 0.43", "Ga 4.50 -0.08 -2.22", "Ga 2.85 2.77 -2.22"]}, "Bader_charges_and_volumes_in_HSE06": "Ca +1.47 e and 11.5 Å³; N -1.72 e and 12.6 Å³; Ga +0.87 e and 10.9 Å³", "elastic_dipole_eV": {"HSE06": [30.6, 31.2, 49.0, 2.3, -0.6, 4.6], "DD-r²SCAN": [31.8, 32.2, 50.6, 2.5, -0.6, 4.9], "r²SCAN": [30.5, 30.9, 48.3, 2.2, -0.5, 4.5]}, "relaxation_volume_Å3": {"HSE06": 29.8, "DD-r²SCAN": 29.3, "r²SCAN": 29.9}, "slopes_of_the_formation_energy": {"meV_per_%_of_biaxial_strain": {"(0 0 1)": {"HSE06": -383, "DD-r²SCAN": -394, "r²SCAN": -386}}, "meV_per_%_of_strain_under_uniaxial_stress": {"[1 0 0]": {"HSE06": -126, "DD-r²SCAN": -130, "r²SCAN": -127}, "[1 1 0]": {"HSE06": -185, "DD-r²SCAN": -190, "r²SCAN": -183}, "[0 1 0]": {"HSE06": -79, "DD-r²SCAN": -78, "r²SCAN": -80}}}}], "levels": [{"transition": "(+2/0)", "notes": ["In r²SCAN it lies outside the gap."], "above_the_valence_band_eV": {"DD-r²SCAN": 3.34, "r²SCAN": 2.47}, "growth_of_its_distance_from_the_valence_band_meV_per_GPa": {"HSE06": 27, "DD-r²SCAN": 26, "r²SCAN": 25}, "growth_of_its_distance_from_the_conduction_band_meV_per_GPa": {"HSE06": 12, "DD-r²SCAN": 11, "r²SCAN": 11}}], "agreement_of_the_methods": "Each of the defect's volumes and slopes has 3 methods. Of the 12 that aren't close to zero, they agree on every sign, and their range is a median 3% of the largest size. They agree on the order of the charges' volumes.", "series_in_HSE06": {"hydrostatic_pressure": {"volume_change_%": [-1.5, 0.0, 1.5], "pressure_GPa": [3.09, 0.0, -2.88], "band_gap_eV": [3.341, 3.225, 3.11], "charge_+2": {"change_in_formation_energy_meV": [396, 0, -385], "the_same_at_the_conduction_band_meV": [628, 0, -615], "mean_distance_from_Ca_to_its_3_nearest_N_Å": [2.195, 2.207, 2.218], "mean_distance_from_Ga_to_its_3_nearest_N_Å": [1.92, 1.929, 1.937]}, "charge_0": {"change_in_formation_energy_meV": [561, 0, -547], "mean_distance_from_Ca_to_its_4_nearest_N_Å": [2.217, 2.23, 2.242], "mean_distance_from_Ga_to_its_2_nearest_N_Å": [1.909, 1.915, 1.92]}, "(+2/0)_above_the_valence_band_eV": [3.153, 2.989]}, "biaxial_strain_on_(0 0 1)": {"strain_%": [-2.0, -1.0, 0.0, 1.0, 2.0], "stress_GPa": [-9.77, -4.71, 0.0, 4.37, 8.4], "volume_change_per_unit_strain": 1.52, "band_gap_eV": [3.321, 3.282, 3.225, 3.094, 2.944], "rise_of_the_valence_top_beyond_its_mean_slope_meV": [15, 4, 0, 62, 137], "charge_+2": {"change_in_formation_energy_meV": [841, 415, 0, -286, -547], "the_same_at_the_conduction_band_meV": [1033, 529, 0, -548, -1109], "mean_distance_from_Ca_to_its_3_nearest_N_Å": [2.196, 2.2, 2.207, 2.214, 2.223], "mean_distance_from_Ga_to_its_3_nearest_N_Å": [1.901, 1.915, 1.929, 1.943, 1.958]}, "charge_0": {"change_in_formation_energy_meV": [715, 371, 0, -394, -810], "mean_distance_from_Ca_to_its_4_nearest_N_Å": [2.203, 2.216, 2.23, 2.244, 2.259], "mean_distance_from_Ga_to_its_2_nearest_N_Å": [1.899, 1.907, 1.915, 1.923, 1.931]}}, "uniaxial_stress_along_[1 0 0]_unless_another_is_named": {"strain_%": [-1.0, 0.0, 1.0], "stress_GPa": [-3.15, 0.0, 3.02], "volume_change_per_unit_strain": 0.52, "band_gap_eV": [3.206, 3.225, 3.166], "rise_of_the_valence_top_beyond_its_mean_slope_meV": [39, 0, 36], "charge_+2": {"direction": ["[1 1 0]", null, "[1 0 0]"], "change_in_formation_energy_meV": [213, 0, -70], "the_same_at_the_conduction_band_meV": [175, 0, -188], "mean_distance_from_Ca_to_its_3_nearest_N_Å": [2.204, 2.207, 2.209], "mean_distance_from_Ga_to_its_3_nearest_N_Å": [1.924, 1.929, 1.934]}, "charge_0": {"direction": ["[0 1 0]", null, "[1 1 0]"], "change_in_formation_energy_meV": [73, 0, -190], "mean_distance_from_Ca_to_its_4_nearest_N_Å": [2.226, 2.23, 2.235], "mean_distance_from_Ga_to_its_2_nearest_N_Å": [1.911, 1.915, 1.915]}, "(+2/0)_above_the_valence_band_eV": [3.0]}}, "run_times": ["HSE06 relaxation and search for lower states of the perfect supercell, in the DFT code (156 atoms): 30 s on one H200.", "HSE06 relaxation and search for lower states, in the DFT code, 2 runs (157 atoms): 36 to 40 s each on one H100.", "HSE06 relaxations and searches for lower states under strain of the perfect supercell, in the DFT code, 4 runs (156 atoms): 46 to 88 s each on one H200.", "HSE06 relaxations and searches for lower states under strain of the perfect supercell, in the DFT code (156 atoms): 52 s on one H100.", "HSE06 relaxations and searches for lower states under strain, in the DFT code, 2 runs (157 atoms): 185 to 202 s each on one H100.", "DD-r²SCAN relaxation and search for lower states of the perfect supercell, in the DFT code (156 atoms): 40 s on one H200.", "DD-r²SCAN relaxation and search for lower states, in the DFT code, 2 runs (157 atoms): 38 to 62 s each on one H100.", "r²SCAN relaxation and search for lower states of the perfect supercell, in the DFT code (156 atoms): 181 s on 8 vCPUs (AMD EPYC).", "r²SCAN relaxation and search for lower states, in the DFT code, 2 runs (157 atoms): 178 to 252 s each on 8 vCPUs (AMD EPYC 9755)."]}